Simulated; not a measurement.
{"title": "Cl dissolved in Ni₂Si, between its sites and at its vacancies", "series": ["Cl in silicides, at vacancies", "Cl in silicides, between the sites", "Light impurities in Ni₂Si, at Ni vacancies", "Light impurities in Ni₂Si, at Si vacancies", "Light impurities in Ni₂Si, between the sites"], "method": "Plane-wave PAW DFT in VASP 6.6.1, in a neutral periodic cell of the ideal crystal, of fixed size, with no spin–orbit coupling. The supercells have no spin, though PBEsol tested the guest's main structures for a moment. The learned potentials PET-OMat-S 1.0 and PET-MAD-S 1.6 proposed structures and shaped the optimiser's steps, and give none of the values. r²SCAN relaxed them with quicker settings: a coarse 2×2×2 k-mesh, a smearing of 0.2 eV, a cutoff of 400 eV, and softer PAW datasets, some with fewer semicore shells. Those also gave the guest's force constants, by central differences with the host held still. Its final energies are single points at 500 eV, with the recommended or harder datasets, on a 6×6×5 mesh in the coarse mesh's density (Harris's energy), extrapolated from a smearing of 0.1 eV to none. For those each structure was given any symmetry that it had within 0.1 Å, and stretched to those datasets' lattice, which was relaxed at 800 eV. r²SCAN+rVV10, PBEsol and RPBE gave single points at those structures on the coarse mesh, stretched to each one's own lattice (for r²SCAN+rVV10 only to first order, by the pressure), and take r²SCAN's correction for the mesh and its force constants. Each relaxed its own gases and elements.", "search": "Each potential relaxed the guest from starts all over the crystal and within 2.8 Å of each vacancy, and shook the lowest forms. Forms with a neighbour of another element in the vacancy, and the guest at that neighbour's site, were also sought. r²SCAN screened the unlike low ones by single points, and relaxed the likeliest. A lower form can be missed, and the guest meets no other defect or guest. Twenty random cases were searched again, harder and from another seed but with the same potentials. They gave no lower interstitial, and one trap that was 0.04 eV lower. ", "definitions": "A solution energy is that of putting one guest atom in the crystal, in the lowest form found, and is positive where that costs energy. It's static unless it has the zero-point energies, of the guest and the gas alone. At a vacancy the guest may take the empty site or lie beside it, and the removed atom joins its own pure element (face-centred cubic Ni; diamond-cubic Si), so those energies are lower in a crystal that is poor in that element, and the sites are not for one equilibrium. A binding energy is that gained when an interstitial guest meets a vacancy that is already there. A solubility is the guests per host atom in equilibrium with 1 bar of each named gas, for an ideal gas and guests that don't meet. Above about −2 it only says how far the guest's activity must fall for the solution to be dilute, and any compound that the guest forms with the host would cap it. Values at a temperature count the guest's own harmonic vibrations and its equivalent places, but not the host's vibrations, expansion, melting or changes of phase, which can be worth a decade or two. A relaxation volume is the defect's swelling of the crystal at a fixed shape: the rise in the cell's pressure times its volume, over the bulk modulus for an even scaling of the perfect crystal. A free crystal's can differ much where the crystal is anisotropic or its atoms shift under pressure, and a small one even in sign. The strain energy is roughly what the even swelling would release, and hasn't been taken off.", "known_errors": "We found no sound measurement for this sort of guest and host, so these values are unchecked. In tests, a still finer mesh moved solution and binding energies by up to 0.07 eV (6%) in eight cases, harder datasets at 600 eV by up to 0.04 eV (1%) in six, and a self-consistent density moved five solution energies by up to 0.03 eV (1%). Seventeen metals' vacancies were within 3% of a second program's. The fine mesh's own correction can be 0.6 eV (20 to 60%), so the other methods, which borrow it, aren't wholly independent. The cell's size wasn't tested. Relaxation volumes come from the coarse mesh, and were up to 12% off for five interstitials, and probably about 20% for copper's vacancy, though one doubtful test gave 50%.", "doubts": ["Some of these results are doubtful; see the notes after them."], "host": {"name": "Ni₂Si", "structure": "Co₂Si type", "space_group": "Pnma (62)", "r²SCAN lattice constants, Å": [4.942, 3.697, 7.008], "r²SCAN bulk modulus, under a uniform stretch with no relaxation, GPa": 226, "supercell": "96 sites, about 10 Å or more from their images", "formation energy, eV per atom": {"r²SCAN": -0.54, "r²SCAN+rVV10": -0.55, "PBEsol": -0.63, "RPBE": -0.52}, "r²SCAN mean Bader charges, e": {"Ni": -0.29, "Si": 0.57}}, "forms": {"as an interstitial": {"solution energy, eV": {"from Cl₂ gas": {"static": {"r²SCAN": 6.02, "r²SCAN+rVV10": 5.93, "PBEsol": 5.69, "RPBE": 5.8}, "with zero-point energies": {"r²SCAN": 6.05, "r²SCAN+rVV10": 5.96, "PBEsol": 5.72, "RPBE": 5.83}}, "from HCl, leaving H₂": {"static": {"r²SCAN": 6.99, "r²SCAN+rVV10": 6.9, "PBEsol": 6.62, "RPBE": 6.71}, "with zero-point energies": {"r²SCAN": 6.99, "r²SCAN+rVV10": 6.9, "PBEsol": 6.62, "RPBE": 6.71}}}, "agreement": "r²SCAN, r²SCAN+rVV10, PBEsol and RPBE put the static solution energy from Cl₂ gas from 5.69 to 6.02 eV, a spread of 5% of r²SCAN's value.", "log₁₀ of the solubility in this form": {"under Cl₂": {"100 °C": {"r²SCAN": -86.8, "r²SCAN+rVV10": -85.6, "PBEsol": -82.4, "RPBE": -83.9}, "400 °C": {"r²SCAN": -50.4, "r²SCAN+rVV10": -49.7, "PBEsol": -47.9, "RPBE": -48.8}, "800 °C": {"r²SCAN": -33.5, "r²SCAN+rVV10": -33.0, "PBEsol": -31.9, "RPBE": -32.4}}, "under HCl and H₂": {"100 °C": {"r²SCAN": -100.1, "r²SCAN+rVV10": -98.8, "PBEsol": -95.1, "RPBE": -96.3}, "400 °C": {"r²SCAN": -58.0, "r²SCAN+rVV10": -57.3, "PBEsol": -55.2, "RPBE": -55.9}, "800 °C": {"r²SCAN": -38.3, "r²SCAN+rVV10": -37.9, "PBEsol": -36.6, "RPBE": -37.0}}}, "r²SCAN's lowest form": {"form": "The guest lies 1.6 Å from the nearest site, which is one of Si.", "guest's nearest atoms' distances, Å": {"Ni": [2.14, 2.14, 2.2, 2.2], "Si": [2.21, 2.21]}, "guest's Bader charge, e": -0.92, "guest's Bader volume, Å³": 13.4, "quanta of the guest's vibrations, meV": [27, 33, 41], "relaxation volume, Å³": 22.8, "strain energy of the fixed cell, eV": 0.36, "atoms around the guest (x y z from it, Å)": "Ni -0.20 -1.12 1.81; Ni 0.20 1.12 -1.81; Ni -1.94 0.96 0.43; Ni 1.94 -0.96 -0.43; Si -1.53 -1.11 -1.14; Si 1.53 1.11 1.14; Si -1.10 2.76 -0.81; Si 1.10 -2.76 0.81; Ni -0.20 2.74 1.43; Ni 0.20 -2.74 -1.43; Si -1.47 0.91 2.72; Si 1.47 -0.91 -2.72; Ni -1.66 -2.76 0.40; Ni 1.66 2.76 -0.40; Ni -2.28 0.89 -2.13; Ni 2.28 -0.89 2.13; Ni -0.79 -0.93 -3.18; Ni 0.79 0.93 3.18"}}, "at the Ni vacancy": {"site": "Ni has 2 kinds of site, and its lowest vacancy found is on the Wyckoff site 4c alone, and on another site 4c with the guest, so the binding energy includes that move.", "lone vacancy's formation energy, eV": {"r²SCAN": 1.18, "r²SCAN+rVV10": 1.23, "PBEsol": 1.28, "RPBE": 1.16}, "solution energy, with the making of the vacancy, eV": {"from Cl₂ gas": {"static": {"r²SCAN": 4.9, "r²SCAN+rVV10": 4.77, "PBEsol": 4.67, "RPBE": 5.0}, "with zero-point energies": {"r²SCAN": 4.93, "r²SCAN+rVV10": 4.79, "PBEsol": 4.69, "RPBE": 5.02}}, "from HCl, leaving H₂": {"static": {"r²SCAN": 5.88, "r²SCAN+rVV10": 5.74, "PBEsol": 5.61, "RPBE": 5.91}, "with zero-point energies": {"r²SCAN": 5.87, "r²SCAN+rVV10": 5.73, "PBEsol": 5.6, "RPBE": 5.9}}}, "binding energy, eV": {"static": {"r²SCAN": 2.3, "r²SCAN+rVV10": 2.39, "PBEsol": 2.3, "RPBE": 1.96}, "with zero-point energies": {"r²SCAN": 2.31, "r²SCAN+rVV10": 2.4, "PBEsol": 2.31, "RPBE": 1.97}}, "agreement": "r²SCAN, r²SCAN+rVV10, PBEsol and RPBE put the static binding energy from 1.96 to 2.39 eV, a spread of 19% of r²SCAN's value.", "log₁₀ of the vacancies per host atom that would trap half of the guests": {"100 °C": {"r²SCAN": -31.9, "r²SCAN+rVV10": -33.2, "PBEsol": -31.8, "RPBE": -27.3}, "400 °C": {"r²SCAN": -18.0, "r²SCAN+rVV10": -18.8, "PBEsol": -18.0, "RPBE": -15.5}, "800 °C": {"r²SCAN": -11.6, "r²SCAN+rVV10": -12.1, "PBEsol": -11.6, "RPBE": -10.0}}, "in r²SCAN": {"form": "The guest is on a site of Si, 0.29 Å from its centre. An atom of Si (2.9 Å from the guest) stands on a site of Ni.", "guest's nearest atoms' distances, Å": {"Ni": [2.15, 2.34, 2.43, 2.43, 2.44, 2.44, 2.45, 2.45]}, "guest's Bader charge, e": -0.61, "guest's Bader volume, Å³": 13.7, "quanta of the guest's vibrations, meV": [18, 25, 37], "relaxation volume, Å³": 8.7, "strain energy of the fixed cell, eV": 0.05, "atoms around the guest (x y z from it, Å)": "Ni -0.40 0.00 -2.12; Ni 2.25 0.00 0.65; Ni -1.44 -1.92 -0.39; Ni -1.44 1.92 -0.39; Ni 0.34 1.83 1.58; Ni 0.34 -1.83 1.58; Ni 1.15 -1.88 -1.08; Ni 1.15 1.88 -1.08; Si -0.94 0.00 2.79; Ni -2.90 0.00 0.62; Si 2.49 0.00 -1.67; Si -2.68 0.00 -1.66; Ni 1.43 0.00 3.09; Si -2.22 -1.88 1.82; Si -2.22 1.88 1.82"}}, "at the Si vacancy": {"lone vacancy's formation energy, eV": {"r²SCAN": 2.07, "r²SCAN+rVV10": 2.19, "PBEsol": 2.38, "RPBE": 1.83}, "solution energy, with the making of the vacancy, eV": {"from Cl₂ gas": {"static": {"r²SCAN": 3.75, "r²SCAN+rVV10": 3.64, "PBEsol": 3.68, "RPBE": 3.8}, "with zero-point energies": {"r²SCAN": 3.76, "r²SCAN+rVV10": 3.66, "PBEsol": 3.7, "RPBE": 3.82}}, "from HCl, leaving H₂": {"static": {"r²SCAN": 4.72, "r²SCAN+rVV10": 4.61, "PBEsol": 4.62, "RPBE": 4.71}, "with zero-point energies": {"r²SCAN": 4.71, "r²SCAN+rVV10": 4.6, "PBEsol": 4.61, "RPBE": 4.7}}}, "binding energy, eV": {"static": {"r²SCAN": 4.34, "r²SCAN+rVV10": 4.47, "PBEsol": 4.38, "RPBE": 3.82}, "with zero-point energies": {"r²SCAN": 4.35, "r²SCAN+rVV10": 4.49, "PBEsol": 4.4, "RPBE": 3.84}}, "agreement": "r²SCAN, r²SCAN+rVV10, PBEsol and RPBE put the static binding energy from 3.82 to 4.47 eV, a spread of 15% of r²SCAN's value.", "log₁₀ of the vacancies per host atom that would trap half of the guests": {"100 °C": {"r²SCAN": -59.6, "r²SCAN+rVV10": -61.4, "PBEsol": -60.1, "RPBE": -52.6}, "400 °C": {"r²SCAN": -33.4, "r²SCAN+rVV10": -34.4, "PBEsol": -33.7, "RPBE": -29.6}, "800 °C": {"r²SCAN": -21.3, "r²SCAN+rVV10": -22.0, "PBEsol": -21.5, "RPBE": -18.9}}, "in r²SCAN": {"form": "The guest is on a site of Si, 0.22 Å from its centre.", "guest's nearest atoms' distances, Å": {"Ni": [2.23, 2.32, 2.36, 2.36, 2.48, 2.48, 2.51, 2.51, 2.76]}, "guest's Bader charge, e": -0.59, "guest's Bader volume, Å³": 13.7, "quanta of the guest's vibrations, meV": [19, 25, 27], "relaxation volume, Å³": 6.2, "strain energy of the fixed cell, eV": 0.03, "atoms around the guest (x y z from it, Å)": "Ni -0.37 0.00 -2.20; Ni 2.26 0.00 0.55; Ni 0.41 1.86 1.39; Ni 0.41 -1.86 1.39; Ni -1.46 -1.94 -0.51; Ni -1.46 1.94 -0.51; Ni 1.11 -1.91 -1.19; Ni 1.11 1.91 -1.19; Ni -1.03 0.00 2.56; Ni -2.91 0.00 0.54; Si 2.41 0.00 -1.78; Si -2.65 0.00 -1.74; Si -2.22 -1.82 1.75; Si -2.22 1.82 1.75; Ni 1.49 0.00 3.03"}}}, "notes_on_the_results": {"doubts": ["The fixed cell holds 0.36 eV of strain with the lowest interstitial, and in a larger one its energy would probably be lower by half of that or more."]}, "run_times": ["a perfect crystal, relaxed in r²SCAN in VASP, 4 runs (1 to 12 atoms): 64 to 1,853 s each on 32 vCPUs (AMD EPYC, Intel Xeon).", "a perfect crystal, relaxed in PBEsol in VASP, 3 runs (1 to 12 atoms): 35 to 659 s each on 32 vCPUs (AMD EPYC, Intel Xeon).", "a perfect crystal, relaxed in RPBE in VASP, 3 runs (1 to 12 atoms): 33 to 1,436 s each on 32 vCPUs (AMD EPYC, Intel Xeon).", "a perfect crystal, relaxed in r²SCAN+rVV10 in VASP, 3 runs (1 to 12 atoms): 77 to 718 s each on 32 vCPUs (AMD EPYC, Intel Xeon).", "a reference gas, relaxed in r²SCAN in VASP, with its vibrations, 3 runs (2 atoms): 197 to 272 s each on 16 vCPUs (AMD EPYC).", "a reference gas, relaxed in PBEsol in VASP, with its vibrations, 3 runs (2 atoms): 118 to 195 s each on 16 vCPUs (AMD EPYC).", "a reference gas, relaxed in RPBE in VASP, with its vibrations, 3 runs (2 atoms): 90 to 118 s each on 16 vCPUs (AMD EPYC).", "a reference gas, relaxed in r²SCAN+rVV10 in VASP, with its vibrations, 3 runs (2 atoms): 550 to 918 s each on 16 vCPUs (AMD EPYC).", "single points in r²SCAN and r²SCAN+rVV10 in VASP, with Bader charges by critic2, and r²SCAN's levels on the fine mesh, 12 runs (95 to 97 atoms): 2,559 to 5,744 s each on 32 vCPUs (AMD EPYC, Intel Xeon).", "a PBEsol single point in VASP, on the coarse mesh, 12 runs (95 to 97 atoms): 372 to 744 s each on 16 vCPUs (AMD EPYC, Intel Xeon).", "a RPBE single point in VASP, on the coarse mesh, 12 runs (95 to 97 atoms): 417 to 804 s each on 16 vCPUs (AMD EPYC, Intel Xeon).", "a search for forms and paths with the learned potential PET-OMat-S 1.0, which only proposes structures (97 atoms): 615 s on 8 vCPUs (Intel Xeon).", "a search for forms and paths with the learned potential PET-MAD-S 1.6, which only proposes structures (97 atoms): 1,170 s on 8 vCPUs (AMD EPYC).", "the choice of the next runs, with any further paths from the learned potential PET-OMat-S 1.0, 9 runs: 2 to 129 s each on 4 vCPUs (AMD EPYC, Intel Xeon).", "a r²SCAN single point in VASP, to screen a proposed structure, 78 runs (95 to 97 atoms): 400 to 1,928 s each on 16 vCPUs (AMD EPYC, Intel Xeon).", "a r²SCAN relaxation in VASP, with the guest's force constants, 9 runs (96 to 97 atoms): 1,129 to 2,323 s each on 32 vCPUs (AMD EPYC, Intel Xeon).", "a r²SCAN search for a saddle in VASP, with the guest's force constants and a descent to its ends, 11 runs (97 atoms): 1,684 to 11,772 s each on 32 vCPUs (AMD EPYC, Intel Xeon).", "a r²SCAN search for a saddle in VASP, from an elastic band, with the guest's force constants and a descent to its ends (97 atoms): 4,507 s on 32 vCPUs (AMD EPYC).", "PBEsol single points in VASP, with and without spin, 4 runs (96 to 97 atoms): 1,037 to 1,601 s each on 16 vCPUs (AMD EPYC).", "a search for single sites' forms with the learned potential PET-MAD-S 1.6, which only proposes structures, 2 runs (95 atoms): 333 to 685 s each on 4 vCPUs (AMD EPYC).", "a search for single sites' forms with the learned potential PET-OMat-S 1.0, which only proposes structures, 2 runs (95 atoms): 196 to 494 s each on 4 vCPUs (AMD EPYC).", "a r²SCAN relaxation in VASP, 4 runs (95 atoms): 581 to 1,068 s each on 32 vCPUs (AMD EPYC, Intel Xeon).", "a search for the guest's forms at a vacancy with the learned potential PET-OMat-S 1.0, which only proposes structures, 4 runs (96 atoms): 89 to 319 s each on 8 vCPUs (AMD EPYC, Intel Xeon).", "a search for the guest's forms at a vacancy with the learned potential PET-MAD-S 1.6, which only proposes structures, 2 runs (96 atoms): 186 to 261 s each on 8 vCPUs (AMD EPYC, Intel Xeon)."]}